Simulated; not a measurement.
{"formula": "Pd2Ge3", "space_group": "Pnma", "property": "plasma frequency and Fermi velocity", "method": {"name": "r²SCAN", "program": "The DFT code and BoltzTraP2 26.3.1", "known_error": "In our tests on 28 metals, its plasma frequencies missed the measured ones by 13% in the median and were mostly too high, most of all in the magnets Fe and FeSn, at 1.7 and 2.6 times the measured."}, "notes": ["BoltzTraP2 interpolated the bands from 298 irreducible k-points. The sums over the Fermi surface are at 300 K, without spin–orbit coupling. The plasma frequency is Drude's, unscreened. All electrons are taken to have one mean free path λ, which isn't calculated. Correlations that make electrons heavier are left out."], "values": {"plasma_frequency_eV": 3.66, "rms_fermi_velocity_1e5_m_per_s": 6.8, "resistivity_times_mean_free_path_1e-16_ohm_m2": 25.9, "lowest_plasma_frequency_eV": 1.75, "highest_plasma_frequency_eV": 4.79, "resistivity_times_mean_free_path_along_best_axis_1e-16_ohm_m2": 14.5, "resistivity_times_mean_free_path_along_worst_axis_1e-16_ohm_m2": 108}, "structure": {"cell": {"a": 16.778, "b": 3.245, "c": 6.328}, "sites": [["Pd", "4c", 0.0036, 0.25, 0.1918], ["Pd", "4c", 0.3303, 0.25, 0.2013], ["Ge", "4c", 0.0696, 0.25, 0.5484], ["Ge", "4c", 0.2723, 0.25, 0.8344], ["Ge", "4c", 0.3875, 0.25, 0.579]], "relaxed_in": "r²SCAN", "starting_structure": "a guess, made by putting other elements into another crystal's structure, and relaxing or resizing it with learned potentials"}, "ground_state": {"method": "r²SCAN", "program": "dft", "energy_above_hull_meV_per_atom": 78, "magnetic_order": "none"}, "notes_on_the_results": {"notes": ["The plasma frequency is 4.79 eV along b, 3.76 along c and 1.75 along a, with a root mean square of 3.66. On their own k-mesh, these sums have 0.19 states per eV and atom at the Fermi level.", "The resistivity times λ is 14.5 × 10⁻¹⁶ Ω m² along b, 26.6 along c and 108 along a, with a harmonic mean of 25.9."]}, "run_times": {"this_property": ["r²SCAN single point with band energies, 5 runs (20 atoms, 140 k-points): from 21 s (bands at 51 k-points) to 71 s (bands at 320 k-points) on 16 vCPUs (AMD EPYC), summing to 3.6 min.", "BoltzTraP2, band interpolation and Boltzmann transport, 3 runs (20 atoms, 13 bands): from 4 s (51 irreducible k-points) to 6 s (298 irreducible k-points) on 4 vCPUs (AMD EPYC), summing to 14 s.", "Together these used 59 vCPU-minutes."]}}